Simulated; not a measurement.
{"material": "P4₂/nmc HfO₂(001) on I4mm BaSrTi₂O₆(110) [perovskite (100)]", "family": "junctions of semiconductors and insulators", "design": {"substrate": "BaSrTi2O6", "film": "HfO2 P4_2/nmc", "fit": 1}, "method": "One abrupt interface between two stoichiometric slabs in vacuum, at 0 K, with the film strained to the substrate. Indices are on the axes of each space group's standard setting. Each crystal was relaxed beforehand in r²SCAN+rVV10 in VASP. The learned potential PET-MAD ranked its faces and endings, and with D3 chose the arrangement, and but for magnetic metals and some other magnets set the film's thinning and inner displacements and each slab's far face, which DFT holds as they are. r²SCAN+rVV10 in our DFT code (PAW, 480 eV, dipole correction) relaxed up to 6 Å on each side of the interface, and the same atoms of each slab alone, for up to three pairs of endings. The values are those of the pair with the highest work of separation less the cost of its two cuts, which is the potential's less what the bare slabs gain in DFT. Band edges are those of the unstrained bulk crystals in HSE06, plus any spin–orbit shift from r²SCAN in VASP, lined up by the atoms' potentials in each slab's middle, and followed to the interface along any field there.", "check_against_measurements": {"summary": "The valence offsets were compared with published measurements on 103 pairs, whatever face was measured, and the conduction offsets on 40, many of them derived from measured gaps. They were 0.91 and 0.93 eV off (root mean square). Half of the valence offsets were within 0.38 eV, but 19 missed by over 1 eV, and the worst by 3.9 eV. Sorted afterwards, those with a face that is said to be made neutral by a partly filled plane, or with a warning of a field, did no better than predicting no change, and those with a gap of over 6 eV were about 1.2 eV off. The work and the dipole are unchecked. About a fifth of the library was added after this comparison: most of its magnets, ordered alloys and semimetals, every crystal of over 24 atoms, and those with Pr, Nd or a noble gas.", "properties": {"valence offset": {"bar": "missed, with a mean error in a change of 0.92 eV, against a bar of 0.35 and 1.76 for predicting no change", "least_change_taken_as_resolved": "0.95 eV"}, "conduction offset": {"bar": "missed, with a mean error in a change of 0.70 eV, against a bar of 0.35 and 1.42 for predicting no change", "least_change_taken_as_resolved": "0.95 eV"}}}, "known_limit": "Our DFT code often warns that a k-mesh, which is shifted off Γ, lacks the crystal's symmetry. For 107 bulk crystals with that warning, the HSE06 gaps were within 0.1 eV of VASP's. Its effect on the slabs is untested.", "warnings": ["BaSrTi₂O₆ is a small ordered cell, which stands for a crystal whose mixed atoms are usually disordered. Its gap and band edges may differ from a random one's by a few tenths of an eV.", "Nothing tests how far the two crystals would react in time, or whether this interface could be grown. Other faces, endings or oxygen contents can give very different values."], "caution": "Some of these results are doubtful; see the notes after them.", "substrate": {"formula": "BaSrTi2O6", "space_group": "I4mm", "lattice_lengths_A": [5.577, 5.577, 7.928], "face": "(110)", "cells_in_the_ending": 1, "outer_planes_before_relaxing": "Ti₂O₄, BaSrO₂ at 2.0 Å", "on_the_relaxed_bare_face": "each element's outermost atom lies at a depth of 0.0 Å for O, 0.1 Å for Ti, 1.8 Å for Sr and 1.9 Å for Ba", "hse06_gap_eV": 3.31, "r2scan_rvv10_gap_without_spin_orbit_coupling_eV": 2.23, "spin_orbit_coupling_included": true, "bare_ionisation_energy_eV": 7.3, "bare_electron_affinity_eV": 3.99}, "film": {"formula": "HfO2", "space_group": "P4_2/nmc", "lattice_lengths_A": [3.564, 3.564, 5.152], "face": "(001)", "cells_in_the_ending": 1, "outer_planes_before_relaxing": "O, Hf at 1.0 Å, O at 2.1 Å, O at 2.6 Å", "on_the_relaxed_bare_face": "each element's outermost atom lies at a depth of 0.0 Å for O and 1.0 Å for Hf", "note": "The lattice lengths are the unstrained crystal's, and the bare levels the strained film's.", "hse06_gap_eV": 6.3, "r2scan_rvv10_gap_without_spin_orbit_coupling_eV": 5.16, "spin_orbit_coupling_included": true, "bare_ionisation_energy_eV": 9.09, "bare_electron_affinity_eV": 2.79}, "fit": "5 cells of HfO₂(001) on 2 of BaSrTi₂O₆(110), with [2-10] along [1-10], in 62.5 Å² and 205 atoms; the film is strained by −0.5% and −1.0% in the plane and +0.5% along its normal", "values": {"valence_offset_eV": -0.98, "conduction_offset_eV": 2.02, "work_of_separation_J_per_m2": 1.54, "shortest_distance_across_A": 1.93, "interface_dipole_eV": 0.82, "alignment": "straddling (type I), with the lower conduction edge in BaSrTi₂O₆ and the higher valence edge in BaSrTi₂O₆"}, "standard_errors": {}, "definitions": {"valence_offset_eV": "The film's valence edge less the substrate's.", "conduction_offset_eV": "The film's conduction edge less the substrate's.", "work_of_separation_J_per_m2": "The energy to part the interface into two relaxed slabs, with the film still strained.", "shortest_distance_across_A": "The shortest distance between an atom of the substrate and one of the film.", "interface_dipole_eV": "How far joining raises the film's levels against the substrate's, from where a common vacuum level puts them."}, "search": ["the learned potential PET-MAD, with D3's dispersion, relaxed 32 placings of 2 pairs of endings, and has a work of separation of 1.53 J/m² for this one", "BaSrTi₂O₆ ends, before relaxing and in one cell of its face, in Ti₂O₄, BaSrO₂ at 2.0 Å", "HfO₂ ends, before relaxing and in one cell of its face, in O, Hf at 1.0 Å, O at 2.1 Å, O at 2.6 Å", "BaSrTi₂O₆'s indices are on its ordered cell's axes, and its (110) is the (100) face of its parent perovskite"], "other_endings": ["in the same DFT with BaSrTi₂O₆ ending in BaSrO₂, Ti₂O₄ at 2.0 Å, which ranks 1.14 J/m² behind: valence offset −4.27 eV, conduction offset −1.27 eV, dipole +0.64 eV and work of separation 0.41 J/m², with a bare ionisation energy of 4.18 eV for BaSrTi₂O₆ and O–Sr nearest across (its joined cell's furthest atom, of Sr, moved 0.31 Å; less sure, for a field in a slab and next to no gap in the joined cell)"], "bonding": "shortest distance across 1.93 Å (O–Ti, the film's atom first); contacts within 1.17 times their covalent radii and 0.7 Å of both atoms' shortest: O–Ti 6.4 per nm² at 1.93–2.18 Å, Hf–O 4.8 per nm² at 1.99–2.19 Å", "structure": {"cell_A": [[5.563, 5.591, 0.0], [-5.62, 5.591, 0.0], [0.0, 0.0, 50.4]], "symbols": "Ba Sr O O O Ti Ti O O O Ba Sr O O O Ti Ti O O O Ba Sr O O O Ti Ti O O O Ba Sr O O O Ti Ti O O O Ba Sr O O O Ti Ti O O O Ba Sr O O O Ti Ti O O O Ba Sr O O O Ti Ti O O O Ba Sr O O O Ti Ti O O O Ba Sr O O O Ti Ti O O O Ba Sr O O O Ti Ti O O O O Hf O O Hf O O Hf O O Hf O O Hf O O Hf O O Hf O O Hf O O Hf O O Hf O O Hf O O Hf O O Hf O O Hf O O Hf O O Hf O O Hf O O Hf O O Hf O O Hf O O Hf O O Hf O O Hf O O Hf O O Hf O O Hf O O Hf O O Hf O O Hf O O Hf O O Hf O O Hf O O Hf O O Hf O O Hf O", "substrate_atoms": 100, "positions_from_the_learned_potential_A": [[2.77, 2.82, 6.6], [-0.03, 5.6, 6.89], [-2.9, 5.63, 6.61], [-0.08, 8.46, 6.61], [1.34, 4.23, 8.55], [2.76, 5.6, 8.51], [-0.01, 2.8, 8.51], [4.12, 4.24, 8.53], [1.35, 1.45, 8.54], [-1.47, 7.03, 8.52], [-0.05, 5.61, 10.57], [2.78, 2.81, 10.56], [-0.11, 8.43, 10.54], [-2.87, 5.65, 10.54], [-1.49, 7.04, 12.49], [-0.01, 2.79, 12.5], [2.77, 5.59, 12.5], [1.33, 1.46, 12.5], [4.11, 4.25, 12.5], [1.32, 4.25, 12.5], [2.76, 2.82, 14.47], [-0.04, 5.6, 14.47], [-2.88, 5.64, 14.47], [-0.09, 8.44, 14.47], [1.32, 4.25, 16.43], [2.77, 5.59, 16.44], [-0.01, 2.79, 16.44], [4.11, 4.25, 16.44], [1.33, 1.46, 16.44], [-1.49, 7.04, 16.44], [-0.05, 5.62, 18.41], [2.77, 2.8, 18.41], [-0.1, 8.44, 18.41], [-2.87, 5.65, 18.41], [-1.5, 7.0, 20.47], [0.02, 2.76, 20.38], [2.8, 5.6, 20.37], [1.35, 1.47, 20.3], [4.1, 4.23, 20.34], [1.31, 4.25, 20.41], [2.75, 2.87, 22.33], [0.04, 5.65, 22.24], [-3.21, 5.57, 22.38], [-0.0, 8.58, 22.37], [1.34, 4.29, 24.15], [2.79, 5.5, 24.28], [-0.16, 3.13, 24.3], [4.12, 4.34, 24.18], [-4.26, 6.66, 24.8], [-1.52, 7.0, 23.96], [-2.82, 2.82, 6.6], [0.0, 0.01, 6.89], [2.69, 5.63, 6.61], [-0.05, 2.87, 6.61], [1.31, 9.82, 8.55], [-2.83, 5.6, 8.51], [-0.04, 8.4, 8.51], [-1.47, 4.24, 8.53], [1.32, 7.04, 8.54], [4.12, 7.03, 8.52], [-0.02, 0.02, 10.57], [-2.81, 2.81, 10.56], [-0.08, 2.84, 10.54], [2.72, 5.65, 10.54], [-1.46, 1.45, 12.49], [-0.04, 8.39, 12.5], [-2.82, 5.59, 12.5], [1.3, 7.05, 12.5], [-1.48, 4.25, 12.5], [1.29, 9.84, 12.5], [-2.83, 2.82, 14.47], [5.56, 5.6, 14.47], [2.71, 5.64, 14.47], [-0.06, 2.85, 14.47], [1.29, 9.84, 16.43], [-2.82, 5.59, 16.44], [-0.04, 8.39, 16.44], [-1.48, 4.25, 16.44], [1.3, 7.05, 16.44], [-1.46, 1.45, 16.44], [5.54, 5.62, 18.41], [2.75, 8.39, 18.41], [-0.07, 2.84, 18.41], [2.72, 5.65, 18.41], [-1.46, 1.47, 20.32], [0.01, 8.45, 20.41], [-2.81, 5.61, 20.38], [1.29, 7.05, 20.37], [-1.48, 4.27, 20.45], [1.31, 9.8, 20.29], [2.74, 8.39, 22.31], [5.48, 5.64, 22.47], [2.84, 5.7, 22.29], [0.01, 2.63, 22.39], [0.83, 9.36, 25.43], [-2.75, 5.75, 24.24], [-0.02, 8.11, 24.36], [-1.41, 4.32, 23.87], [1.31, 7.0, 24.01], [-1.43, 1.66, 24.66], [2.25, 8.4, 43.8], [-1.63, 2.25, 42.85], [-1.08, 3.92, 41.9], [2.25, 8.4, 41.18], [-2.78, 4.49, 40.19], [-1.1, 3.94, 39.19], [2.23, 8.42, 38.6], [-1.65, 2.26, 37.58], [-1.1, 3.94, 36.53], [2.23, 8.41, 36.03], [-2.78, 4.5, 34.98], [-1.1, 3.94, 33.94], [2.23, 8.41, 33.44], [-1.65, 2.26, 32.4], [-1.06, 3.92, 31.35], [2.23, 8.42, 30.74], [-2.69, 4.52, 29.81], [-1.13, 3.78, 28.75], [2.39, 8.05, 27.84], [-1.58, 1.85, 26.77], [-0.41, 3.51, 26.22], [0.05, 1.69, 43.8], [-3.89, 6.72, 42.85], [2.29, 2.81, 41.9], [0.05, 1.69, 41.18], [0.58, 3.37, 40.19], [2.26, 2.83, 39.19], [0.03, 1.71, 38.6], [-3.91, 6.74, 37.58], [2.26, 2.82, 36.53], [0.03, 1.7, 36.03], [0.58, 3.38, 34.98], [2.26, 2.82, 33.94], [0.03, 1.7, 33.44], [-3.91, 6.74, 32.4], [2.21, 2.83, 31.36], [-0.01, 1.64, 30.63], [0.56, 3.44, 29.86], [2.13, 2.65, 28.79], [0.02, 1.1, 27.65], [-3.67, 6.73, 26.95], [2.69, 2.78, 26.23], [1.15, 5.04, 43.8], [2.83, 4.49, 42.85], [3.39, 6.16, 41.9], [1.15, 5.04, 41.18], [1.68, 6.73, 40.19], [3.37, 6.18, 39.19], [1.13, 5.06, 38.6], [2.81, 4.5, 37.58], [3.36, 6.18, 36.53], [1.13, 5.06, 36.03], [1.68, 6.74, 34.98], [3.36, 6.18, 33.94], [1.13, 5.06, 33.44], [2.81, 4.5, 32.4], [3.27, 6.22, 31.4], [1.1, 5.1, 30.87], [1.84, 6.67, 29.77], [3.43, 5.95, 28.78], [1.06, 4.97, 28.29], [2.75, 4.28, 27.45], [2.81, 5.81, 26.18], [-1.11, 9.52, 43.8], [0.57, 8.96, 42.85], [-4.44, 5.04, 41.9], [-1.11, 9.52, 41.18], [5.04, 5.61, 40.19], [-4.46, 5.06, 39.19], [-1.13, 9.54, 38.6], [0.55, 8.97, 37.58], [-4.46, 5.06, 36.53], [-1.13, 9.53, 36.03], [5.04, 5.62, 34.98], [-4.46, 5.06, 33.94], [-1.13, 9.53, 33.44], [0.55, 8.97, 32.4], [-4.46, 5.06, 31.3], [-1.17, 9.58, 30.8], [5.22, 5.48, 29.63], [-4.32, 4.73, 28.62], [-1.09, 9.36, 28.22], [0.6, 8.65, 27.29], [-2.46, 5.3, 26.09], [-2.21, 6.16, 43.8], [-0.53, 5.6, 42.85], [0.03, 7.28, 41.9], [-2.21, 6.16, 41.18], [-1.68, 7.85, 40.19], [0.0, 7.3, 39.19], [-2.23, 6.18, 38.6], [-0.55, 5.62, 37.58], [0.0, 7.3, 36.53], [-2.23, 6.18, 36.03], [-1.68, 7.85, 34.98], [0.0, 7.3, 33.94], [-2.23, 6.18, 33.44], [-0.55, 5.62, 32.4], [-0.1, 7.34, 31.4], [-2.24, 6.15, 30.9], [-1.62, 7.8, 29.83], [0.12, 7.29, 28.89], [-2.14, 6.19, 28.37], [-0.68, 5.36, 27.18], [-0.16, 7.07, 26.23]], "relaxed_positions_A": [[2.77, 2.82, 6.6], [-0.03, 5.6, 6.89], [-2.9, 5.63, 6.61], [-0.08, 8.46, 6.61], [1.34, 4.23, 8.55], [2.76, 5.6, 8.51], [-0.01, 2.8, 8.51], [4.12, 4.24, 8.53], [1.35, 1.45, 8.54], [-1.47, 7.03, 8.52], [-0.05, 5.61, 10.57], [2.78, 2.81, 10.56], [-0.11, 8.43, 10.54], [-2.87, 5.65, 10.54], [-1.49, 7.04, 12.49], [-0.01, 2.79, 12.5], [2.77, 5.59, 12.5], [1.33, 1.46, 12.5], [4.11, 4.25, 12.5], [1.32, 4.25, 12.5], [2.76, 2.82, 14.47], [-0.04, 5.6, 14.47], [-2.88, 5.64, 14.47], [-0.09, 8.44, 14.47], [1.32, 4.25, 16.43], [2.77, 5.59, 16.44], [-0.01, 2.79, 16.44], [4.11, 4.25, 16.44], [1.33, 1.46, 16.44], [-1.49, 7.04, 16.44], [-0.05, 5.62, 18.41], [2.77, 2.8, 18.41], [-0.1, 8.44, 18.41], [-2.87, 5.65, 18.41], [-1.5, 7.0, 20.47], [0.0, 2.76, 20.38], [2.78, 5.6, 20.36], [1.35, 1.47, 20.3], [4.11, 4.23, 20.34], [1.32, 4.25, 20.41], [2.74, 2.86, 22.33], [0.04, 5.65, 22.24], [-3.22, 5.57, 22.38], [0.0, 8.58, 22.37], [1.34, 4.29, 24.16], [2.79, 5.5, 24.28], [-0.16, 3.12, 24.3], [4.12, 4.34, 24.16], [-4.26, 6.66, 24.83], [-1.52, 6.99, 23.96], [-2.82, 2.82, 6.6], [0.0, 0.01, 6.89], [2.69, 5.63, 6.61], [-0.05, 2.87, 6.61], [1.31, 9.82, 8.55], [-2.83, 5.6, 8.51], [-0.04, 8.4, 8.51], [-1.47, 4.24, 8.53], [1.32, 7.04, 8.54], [4.12, 7.03, 8.52], [-0.02, 0.02, 10.57], [-2.81, 2.81, 10.56], [-0.08, 2.84, 10.54], [2.72, 5.65, 10.54], [-1.46, 1.45, 12.49], [-0.04, 8.39, 12.5], [-2.82, 5.59, 12.5], [1.3, 7.05, 12.5], [-1.48, 4.25, 12.5], [1.29, 9.84, 12.5], [-2.83, 2.82, 14.47], [5.56, 5.6, 14.47], [2.71, 5.64, 14.47], [-0.06, 2.85, 14.47], [1.29, 9.84, 16.43], [-2.82, 5.59, 16.44], [-0.04, 8.39, 16.44], [-1.48, 4.25, 16.44], [1.3, 7.05, 16.44], [-1.46, 1.45, 16.44], [5.54, 5.62, 18.41], [2.75, 8.39, 18.41], [-0.07, 2.84, 18.41], [2.72, 5.65, 18.41], [-1.45, 1.47, 20.32], [-0.01, 8.45, 20.4], [-2.82, 5.61, 20.37], [1.3, 7.05, 20.37], [-1.48, 4.27, 20.45], [1.31, 9.8, 20.3], [2.74, 8.39, 22.31], [5.47, 5.63, 22.44], [2.84, 5.71, 22.29], [0.01, 2.63, 22.39], [0.82, 9.36, 25.45], [-2.75, 5.74, 24.24], [-0.03, 8.12, 24.35], [-1.41, 4.32, 23.87], [1.31, 7.01, 24.02], [-1.43, 1.67, 24.67], [2.26, 8.4, 43.8], [-1.63, 2.25, 42.84], [-1.07, 3.93, 41.9], [2.26, 8.4, 41.18], [-2.78, 4.49, 40.19], [-1.09, 3.95, 39.18], [2.24, 8.42, 38.59], [-1.65, 2.26, 37.57], [-1.09, 3.94, 36.53], [2.24, 8.41, 36.03], [-2.77, 4.5, 34.98], [-1.09, 3.94, 33.94], [2.24, 8.42, 33.44], [-1.65, 2.26, 32.4], [-1.06, 3.92, 31.35], [2.24, 8.42, 30.75], [-2.69, 4.52, 29.8], [-1.13, 3.78, 28.75], [2.39, 8.04, 27.85], [-1.58, 1.85, 26.77], [-0.4, 3.5, 26.22], [0.05, 1.69, 43.8], [-3.89, 6.72, 42.84], [2.29, 2.81, 41.9], [0.06, 1.69, 41.18], [0.58, 3.38, 40.19], [2.27, 2.83, 39.18], [0.04, 1.71, 38.59], [-3.9, 6.74, 37.57], [2.27, 2.82, 36.53], [0.04, 1.71, 36.03], [0.59, 3.38, 34.98], [2.27, 2.82, 33.94], [0.04, 1.71, 33.44], [-3.9, 6.74, 32.4], [2.21, 2.83, 31.37], [-0.01, 1.64, 30.64], [0.56, 3.45, 29.85], [2.14, 2.66, 28.81], [0.02, 1.1, 27.66], [-3.67, 6.73, 26.94], [2.72, 2.77, 26.26], [1.16, 5.04, 43.8], [2.83, 4.49, 42.84], [3.39, 6.16, 41.9], [1.16, 5.05, 41.18], [1.68, 6.73, 40.19], [3.37, 6.18, 39.18], [1.14, 5.07, 38.59], [2.82, 4.5, 37.57], [3.37, 6.18, 36.53], [1.14, 5.06, 36.03], [1.69, 6.74, 34.98], [3.37, 6.18, 33.94], [1.14, 5.06, 33.44], [2.82, 4.5, 32.4], [3.27, 6.22, 31.41], [1.11, 5.1, 30.87], [1.84, 6.68, 29.77], [3.43, 5.95, 28.8], [1.05, 4.98, 28.29], [2.75, 4.28, 27.46], [2.83, 5.8, 26.19], [-1.1, 9.52, 43.8], [0.57, 8.96, 42.84], [-4.43, 5.05, 41.9], [-1.1, 9.52, 41.18], [5.04, 5.61, 40.19], [-4.45, 5.06, 39.18], [-1.12, 9.54, 38.59], [0.56, 8.97, 37.57], [-4.45, 5.06, 36.53], [-1.12, 9.53, 36.03], [5.05, 5.62, 34.98], [-4.45, 5.06, 33.94], [-1.12, 9.53, 33.44], [0.56, 8.97, 32.4], [-4.46, 5.06, 31.31], [-1.17, 9.58, 30.8], [5.22, 5.49, 29.63], [-4.32, 4.73, 28.62], [-1.09, 9.37, 28.22], [0.6, 8.65, 27.29], [-2.46, 5.3, 26.1], [-2.21, 6.16, 43.8], [-0.53, 5.61, 42.84], [0.03, 7.28, 41.9], [-2.2, 6.17, 41.18], [-1.68, 7.85, 40.19], [0.01, 7.3, 39.18], [-2.22, 6.18, 38.59], [-0.54, 5.62, 37.57], [0.01, 7.3, 36.53], [-2.22, 6.18, 36.03], [-1.67, 7.86, 34.98], [0.01, 7.3, 33.94], [-2.22, 6.18, 33.44], [-0.54, 5.62, 32.4], [-0.09, 7.34, 31.41], [-2.23, 6.16, 30.91], [-1.62, 7.8, 29.83], [0.11, 7.3, 28.91], [-2.13, 6.19, 28.37], [-0.69, 5.35, 27.18], [-0.16, 7.06, 26.25]], "largest_force_eV_per_A": 0.053}, "notes_on_the_results": {"warnings": ["The joined cell has rearranged, moving an atom of O in BaSrTi₂O₆ by 1.3 Å and an atom of O in HfO₂ by 2.0 Å, and another search could end elsewhere.", "The crystals have begun to react or mix, and the values include that. These atoms have lost at least half of their shortest bonds to their own crystal, and are bonded to the other: 2 O of BaSrTi₂O₆ (from Ti to Hf)."]}, "run_times": ["structure search with the learned potential PET-MAD and D3 (205 atoms): 822 s on 16 vCPUs (AMD EPYC).", "r²SCAN+rVV10 potentials and edges of a bulk crystal in our DFT code, 2 runs (6 to 10 atoms): 4 to 10 s each on 16 vCPUs (AMD EPYC).", "HSE06 band edges of a bulk crystal in our DFT code, 2 runs (6 to 10 atoms): 7 to 11 s each on 16 vCPUs (AMD EPYC).", "r²SCAN+rVV10 relaxation of a slab in our DFT code, 5 runs (100 to 205 atoms): 59 to 725 s each on 16 vCPUs (AMD EPYC, Intel Xeon).", "r²SCAN+rVV10 single point of a slab in our DFT code, 5 runs (100 to 205 atoms): 79 to 634 s each on 16 vCPUs (AMD EPYC)."]}